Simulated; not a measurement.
{"formula": "Cs2TiSeS2", "space_group": "Cmcm", "property": "effective masses", "method": {"name": "r²SCAN+rVV10 without spin–orbit coupling or phonons, as the bare bands' conductivity masses, averaged over each edge's carriers at 300 K", "program": "The DFT code and BoltzTraP2 26.3.1", "known_error": "In our tests against HSE06 with spin–orbit coupling, r²SCAN's mean masses were 8% off for the electrons of 12 semiconductors and 13% off for the holes of nine, which were mostly too light."}, "notes": ["A carrier's mass is the harmonic mean over directions.", "The distance to the next band is the least at one k-point, among the states within 0.1 eV of the edge.", "Coordinates of k are in the reciprocal axes of the conventional cell.", "The remaining notes are on the crystal's structure and ground state.", "The gap in r²SCAN+rVV10 is typically 20 to 30% too narrow, by our tests."], "structure": {"cell": {"a": 12.426, "b": 9.303, "c": 6.543}, "sites": [["Cs", "8g", 0.1586, 0.1685, 0.25], ["Ti", "4c", 0, 0.5739, 0.25], ["Se", "4c", 0, 0.8284, 0.25], ["S", "8e", 0.3708, 0, 0]], "relaxed_in": "r²SCAN+rVV10", "starting_structure": "a guess, made by putting other elements into another crystal's structure, and relaxing or resizing it with learned potentials"}, "values": {"electron_mass_mₑ": 1.1, "electron_masses_by_direction_mₑ": {"along c": 0.38, "along b": 18, "along a": 24}, "electron_density_of_states_mass_mₑ": 3.2, "effective_density_of_conduction_states_at_300_K_per_cm3": 1.5e+20, "conduction_bottom_at": "zone-boundary point k = (1, 0, 0)", "distance_to_the_next_conduction_band_eV": 0.64, "hole_mass_mₑ": 0.86, "hole_masses_by_direction_mₑ": {"along c": 0.33, "along b": 2.5, "along a": 26}, "hole_density_of_states_mass_mₑ": 2.1, "effective_density_of_valence_states_at_300_K_per_cm3": 7.8e+19, "valence_top_at": "zone-boundary point k = (1, 0, 0)", "distance_to_the_next_valence_band_eV": 0.0}, "ground_state": {"method": "r²SCAN+rVV10", "program": "dft", "energy_above_hull_meV_per_atom": 0, "magnetic_order": "none"}, "run_times": {"this_property": ["r²SCAN+rVV10 single point with band energies, 6 runs (12 atoms, 24 k-points): from 5 s (bands at 36 k-points) to 38 s (bands at 320 k-points) on 16 vCPUs, summing to 93 s.", "BoltzTraP2, band interpolation and Boltzmann transport (12 atoms, 5 bands, 654 irreducible k-points): 23 s on 4 vCPUs (AMD EPYC).", "Together these used 26 vCPU-minutes."]}}